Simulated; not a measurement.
{"material": "P2₁/c Ag₂SiS₃(001) on P4₂/mnm MgF₂(100)", "family": "junctions of semiconductors and insulators", "design": {"substrate": "MgF2", "film": "Ag2SiS3", "fit": 1}, "method": "One abrupt interface between two stoichiometric slabs in vacuum, at 0 K, with the film strained to the substrate. Indices are on the axes of each space group's standard setting. Each crystal was relaxed beforehand in r²SCAN+rVV10 in VASP. The learned potential PET-MAD ranked its faces and endings, and with D3 chose the arrangement, and but for magnetic metals and some other magnets set the film's thinning and inner displacements and each slab's far face, which DFT holds as they are. r²SCAN+rVV10 in our DFT code (PAW, 480 eV, dipole correction) relaxed up to 6 Å on each side of the interface, and the same atoms of each slab alone, for up to three pairs of endings. The values are those of the pair with the highest work of separation less the cost of its two cuts, which is the potential's less what the bare slabs gain in DFT. Band edges are those of the unstrained bulk crystals in HSE06, plus any spin–orbit shift from r²SCAN in VASP, lined up by the atoms' potentials in each slab's middle, and followed to the interface along any field there.", "check_against_measurements": {"summary": "The valence offsets were compared with published measurements on 103 pairs, whatever face was measured, and the conduction offsets on 40, many of them derived from measured gaps. They were 0.91 and 0.93 eV off (root mean square). Half of the valence offsets were within 0.38 eV, but 19 missed by over 1 eV, and the worst by 3.9 eV. Sorted afterwards, those with a face that is said to be made neutral by a partly filled plane, or with a warning of a field, did no better than predicting no change, and those with a gap of over 6 eV were about 1.2 eV off. The work and the dipole are unchecked. About a fifth of the library was added after this comparison: most of its magnets, ordered alloys and semimetals, every crystal of over 24 atoms, and those with Pr, Nd or a noble gas.", "properties": {"valence offset": {"bar": "missed, with a mean error in a change of 0.92 eV, against a bar of 0.35 and 1.76 for predicting no change", "least_change_taken_as_resolved": "0.95 eV"}, "conduction offset": {"bar": "missed, with a mean error in a change of 0.70 eV, against a bar of 0.35 and 1.42 for predicting no change", "least_change_taken_as_resolved": "0.95 eV"}}}, "warnings": ["Nothing tests how far the two crystals would react in time, or whether this interface could be grown. Other faces, endings or oxygen contents can give very different values."], "caution": "Some of these results are doubtful; see the notes after them.", "substrate": {"formula": "MgF2", "space_group": "P4_2/mnm", "lattice_lengths_A": [4.586, 4.586, 3.027], "face": "(100)", "cells_in_the_ending": 1, "outer_planes_before_relaxing": "F, Mg at 0.9 Å, F at 1.8 Å, F at 2.3 Å", "on_the_relaxed_bare_face": "each element's outermost atom lies at a depth of 0.0 Å for F and 1.0 Å for Mg", "hse06_gap_eV": 9.63, "r2scan_rvv10_gap_without_spin_orbit_coupling_eV": 8.14, "spin_orbit_coupling_included": false, "bare_ionisation_energy_eV": 11.62, "bare_electron_affinity_eV": 1.99}, "film": {"formula": "Ag2SiS3", "space_group": "P2_1/c", "lattice_lengths_A": [6.587, 6.612, 13.043], "face": "(001)", "cells_in_the_ending": 1, "outer_planes_before_relaxing": "Ag, S₂ at 1.2 Å, Ag at 1.7 Å, Si₂S at 2.8 Å (the cut goes through a plane of Ag₂, and leaves it partly filled, with Ag)", "on_the_relaxed_bare_face": "each element's outermost atom lies at a depth of 0.0 Å for Ag, 0.2 Å for S and 2.0 Å for Si", "note": "The lattice lengths are the unstrained crystal's, and the bare levels the strained film's.", "hse06_gap_eV": 2.51, "r2scan_rvv10_gap_without_spin_orbit_coupling_eV": 1.82, "spin_orbit_coupling_included": true, "bare_ionisation_energy_eV": 6.06, "bare_electron_affinity_eV": 3.55}, "fit": "2 cells of Ag₂SiS₃(001) on 6 of MgF₂(100), with [1-10] along [001], in 83.3 Å² and 240 atoms; the film is strained by −1.7% and −2.7% in the plane and +3.0% along its normal", "values": {"valence_offset_eV": 5.39, "conduction_offset_eV": -1.73, "work_of_separation_J_per_m2": 0.27, "shortest_distance_across_A": 2.42, "interface_dipole_eV": -0.17, "alignment": "straddling (type I), with the lower conduction edge in Ag₂SiS₃ and the higher valence edge in Ag₂SiS₃"}, "standard_errors": {"valence_offset_eV": 0.01, "conduction_offset_eV": 0.01}, "definitions": {"valence_offset_eV": "The film's valence edge less the substrate's.", "conduction_offset_eV": "The film's conduction edge less the substrate's.", "work_of_separation_J_per_m2": "The energy to part the interface into two relaxed slabs, with the film still strained.", "shortest_distance_across_A": "The shortest distance between an atom of the substrate and one of the film.", "interface_dipole_eV": "How far joining raises the film's levels against the substrate's, from where a common vacuum level puts them.", "standard_errors": "Rough allowances for tied endings, a field in a slab, charge in r²SCAN's bands or a semimetal's gap on the k-mesh. They aren't statistical, and leave out the method's own error."}, "search": ["the learned potential PET-MAD, with D3's dispersion, relaxed 32 placings of 2 pairs of endings, and has a work of separation of 0.29 J/m² for this one", "MgF₂ ends, before relaxing and in one cell of its face, in F, Mg at 0.9 Å, F at 1.8 Å, F at 2.3 Å", "Ag₂SiS₃ ends, before relaxing and in one cell of its face, in Ag, S₂ at 1.2 Å, Ag at 1.7 Å, Si₂S at 2.8 Å (the cut goes through a plane of Ag₂, and leaves it partly filled, with Ag)"], "other_endings": ["in the same DFT with Ag₂SiS₃ ending in Ag, S₂ at 1.1 Å, Ag at 1.6 Å, Si₂S at 2.8 Å (the cut goes through a plane of Ag₂, and leaves it partly filled, with Ag), which ranks 0.00 J/m² behind: valence offset +5.37 eV, conduction offset −1.75 eV, dipole −0.17 eV and work of separation 0.27 J/m², with a bare ionisation energy of 6.08 eV for Ag₂SiS₃ and Ag–F nearest across (its joined cell's furthest atom, of Ag, moved 0.95 Å)", "another pair of endings ties with the first, in this ranking or in the potential's alone, so its values could have come first"], "bonding": "shortest distance across 2.42 Å (Ag–F, the film's atom first); contacts within 1.17 times their covalent radii and 0.7 Å of both atoms' shortest: Ag–Mg 1.2 per nm² at 3.29 Å", "structure": {"cell_A": [[9.08, 0.0, 0.0], [0.0, 9.173, 0.0], [0.0, 0.0, 56.0]], "symbols": "F Mg F F Mg F F Mg F F Mg F F Mg F F Mg F F Mg F F Mg F F Mg F F Mg F F Mg F F Mg F F Mg F F Mg F F Mg F F Mg F F Mg F F Mg F F Mg F F Mg F F Mg F F Mg F F Mg F F Mg F F Mg F F Mg F F Mg F F Mg F F Mg F F Mg F F Mg F F Mg F F Mg F F Mg F F Mg F F Mg F F Mg F F Mg F F Mg F F Mg F F Mg F F Mg F F Mg F F Mg F F Mg F F Mg F F Mg F F Mg F Ag S S Ag S Si Si S Ag S S Ag Ag S S Ag S Si Si S Ag S S Ag Ag S S Ag S Si Si S Ag S S Ag Ag S S Ag S Si Si S Ag S S Ag Ag S S Ag S Si Si S Ag S S Ag Ag S S Ag S Si Si S Ag S S Ag Ag S S Ag S Si Si S Ag S S Ag Ag S S Ag S Si Si S Ag S S Ag", "substrate_atoms": 144, "positions_from_the_learned_potential_A": [[9.08, 1.64, 6.87], [1.51, 2.24, 7.85], [9.08, 3.31, 8.7], [1.51, 0.95, 9.31], [9.08, 0.0, 10.19], [1.51, 3.66, 11.08], [0.0, 1.37, 11.6], [1.51, 2.29, 12.5], [0.0, 3.2, 13.4], [1.51, 0.9, 13.89], [0.0, 0.0, 14.79], [1.51, 3.68, 15.7], [0.0, 1.39, 16.18], [1.51, 2.29, 17.08], [0.0, 3.2, 17.99], [1.51, 0.9, 18.47], [0.0, 0.0, 19.38], [1.52, 3.67, 20.28], [0.0, 1.35, 20.82], [1.52, 2.31, 21.68], [0.0, 3.26, 22.52], [1.5, 1.04, 23.18], [9.06, 9.12, 23.98], [1.47, 3.83, 24.96], [9.08, 6.22, 6.87], [1.51, 6.82, 7.85], [9.08, 7.89, 8.7], [1.51, 5.54, 9.31], [9.08, 4.59, 10.19], [1.51, 8.25, 11.08], [0.0, 5.96, 11.6], [1.51, 6.88, 12.5], [0.0, 7.78, 13.4], [1.51, 5.49, 13.89], [0.0, 4.59, 14.79], [1.51, 8.27, 15.7], [0.0, 5.97, 16.18], [1.51, 6.88, 17.08], [0.0, 7.78, 17.99], [1.51, 5.49, 18.47], [0.0, 4.59, 19.38], [1.52, 8.25, 20.28], [9.08, 5.94, 20.83], [1.52, 6.88, 21.68], [0.01, 7.84, 22.54], [1.54, 5.62, 23.22], [0.03, 4.54, 23.96], [1.51, 8.5, 24.96], [3.03, 1.64, 6.87], [4.54, 2.24, 7.85], [3.03, 3.31, 8.7], [4.54, 0.95, 9.31], [3.03, 0.0, 10.19], [4.54, 3.66, 11.08], [3.03, 1.37, 11.6], [4.54, 2.29, 12.5], [3.03, 3.2, 13.4], [4.54, 0.9, 13.89], [3.03, 0.0, 14.79], [4.54, 3.68, 15.7], [3.03, 1.39, 16.18], [4.54, 2.29, 17.08], [3.03, 3.2, 17.99], [4.54, 0.9, 18.47], [3.03, 0.0, 19.38], [4.54, 3.67, 20.28], [3.03, 1.36, 20.83], [4.54, 2.3, 21.69], [3.04, 3.24, 22.6], [4.56, 1.03, 23.2], [3.02, 0.0, 23.97], [4.6, 3.96, 25.06], [3.03, 6.22, 6.87], [4.54, 6.82, 7.85], [3.03, 7.89, 8.7], [4.54, 5.54, 9.31], [3.03, 4.59, 10.19], [4.54, 8.25, 11.08], [3.03, 5.96, 11.6], [4.54, 6.88, 12.5], [3.03, 7.78, 13.4], [4.54, 5.49, 13.89], [3.03, 4.59, 14.79], [4.54, 8.27, 15.7], [3.03, 5.97, 16.18], [4.54, 6.88, 17.08], [3.03, 7.78, 17.99], [4.54, 5.49, 18.47], [3.03, 4.59, 19.38], [4.54, 8.25, 20.29], [3.03, 5.95, 20.81], [4.54, 6.88, 21.69], [3.03, 7.85, 22.56], [4.52, 5.61, 23.2], [3.03, 4.51, 24.1], [4.49, 8.53, 25.03], [6.05, 1.64, 6.87], [7.57, 2.24, 7.85], [6.05, 3.31, 8.7], [7.57, 0.95, 9.31], [6.05, 0.0, 10.19], [7.57, 3.66, 11.08], [6.05, 1.37, 11.6], [7.57, 2.29, 12.5], [6.05, 3.2, 13.4], [7.57, 0.9, 13.89], [6.05, 0.0, 14.79], [7.57, 3.68, 15.7], [6.05, 1.39, 16.18], [7.57, 2.29, 17.08], [6.05, 3.2, 17.99], [7.57, 0.9, 18.47], [6.05, 0.0, 19.38], [7.56, 3.66, 20.28], [6.05, 1.36, 20.82], [7.56, 2.29, 21.68], [6.05, 3.26, 22.54], [7.55, 1.03, 23.22], [6.05, 9.11, 24.06], [7.58, 3.79, 24.85], [6.05, 6.22, 6.87], [7.57, 6.82, 7.85], [6.05, 7.89, 8.7], [7.57, 5.54, 9.31], [6.05, 4.59, 10.19], [7.57, 8.25, 11.08], [6.05, 5.96, 11.6], [7.57, 6.88, 12.5], [6.05, 7.78, 13.4], [7.57, 5.49, 13.89], [6.05, 4.59, 14.79], [7.57, 8.27, 15.7], [6.05, 5.97, 16.18], [7.57, 6.88, 17.08], [6.05, 7.78, 17.99], [7.57, 5.49, 18.47], [6.05, 4.59, 19.38], [7.56, 8.26, 20.28], [6.05, 5.94, 20.83], [7.56, 6.89, 21.69], [6.04, 7.83, 22.59], [7.58, 5.63, 23.21], [6.05, 4.56, 23.97], [7.59, 8.39, 24.93], [6.54, 7.47, 49.13], [8.91, 7.45, 49.01], [4.15, 7.72, 48.84], [5.22, 0.7, 48.12], [1.53, 0.66, 47.3], [9.0, 8.39, 47.14], [4.43, 6.66, 47.06], [2.85, 5.22, 46.76], [3.39, 0.61, 45.66], [0.18, 7.28, 45.37], [4.73, 7.74, 45.28], [2.4, 7.41, 44.11], [2.46, 2.87, 44.07], [2.12, 0.53, 42.91], [2.57, 5.13, 42.88], [4.62, 6.46, 42.39], [0.06, 7.01, 41.44], [3.2, 0.81, 41.14], [1.49, 5.42, 41.11], [4.62, 8.38, 40.81], [0.06, 8.95, 39.87], [2.11, 1.09, 39.37], [2.57, 5.7, 39.34], [6.76, 7.94, 38.19], [2.28, 7.98, 38.14], [9.03, 7.65, 36.97], [4.51, 8.1, 36.92], [1.25, 5.6, 36.45], [1.84, 1.0, 35.5], [0.25, 8.74, 35.2], [4.77, 7.0, 35.17], [3.18, 5.57, 34.87], [3.77, 0.97, 33.91], [0.51, 7.64, 33.44], [5.07, 8.09, 33.4], [2.74, 7.75, 32.23], [2.8, 3.21, 32.19], [2.43, 0.87, 31.04], [2.88, 5.47, 30.94], [4.97, 6.77, 30.61], [0.42, 7.35, 29.5], [3.53, 1.17, 29.28], [1.83, 5.74, 29.14], [4.94, 8.7, 29.05], [0.39, 0.32, 28.13], [2.5, 1.52, 27.5], [2.82, 5.88, 27.3], [2.87, 8.27, 27.14], [2.0, 2.89, 49.13], [4.37, 2.86, 49.01], [8.69, 3.13, 48.84], [0.68, 5.29, 48.12], [6.07, 5.24, 47.3], [4.46, 3.8, 47.14], [8.97, 2.07, 47.06], [7.39, 0.63, 46.76], [7.93, 5.2, 45.66], [4.72, 2.7, 45.37], [0.19, 3.15, 45.28], [6.94, 2.82, 44.11], [7.0, 7.46, 44.07], [6.66, 5.11, 42.91], [7.11, 0.55, 42.88], [0.08, 1.87, 42.39], [4.6, 2.43, 41.44], [7.74, 5.39, 41.14], [6.03, 0.83, 41.11], [0.08, 3.8, 40.81], [4.6, 4.36, 39.87], [6.65, 5.68, 39.37], [7.11, 1.12, 39.34], [2.22, 3.35, 38.19], [6.82, 3.4, 38.14], [4.49, 3.07, 36.97], [9.05, 3.52, 36.92], [5.79, 1.01, 36.45], [6.38, 5.59, 35.5], [4.79, 4.15, 35.2], [0.23, 2.41, 35.17], [7.72, 0.98, 34.87], [8.31, 5.55, 33.91], [5.05, 3.05, 33.44], [0.53, 3.5, 33.4], [7.28, 3.16, 32.23], [7.34, 7.8, 32.19], [7.04, 5.46, 31.03], [7.5, 0.88, 30.98], [0.44, 2.27, 30.52], [4.97, 2.75, 29.63], [8.06, 5.77, 29.22], [6.38, 1.13, 29.24], [0.4, 4.14, 28.92], [4.86, 4.81, 28.21], [6.94, 6.08, 27.48], [7.3, 1.25, 27.37], [7.26, 3.64, 27.22]], "relaxed_positions_A": [[9.08, 1.64, 6.87], [1.51, 2.24, 7.85], [9.08, 3.31, 8.7], [1.51, 0.95, 9.31], [9.08, 0.0, 10.19], [1.51, 3.66, 11.08], [0.0, 1.37, 11.6], [1.51, 2.29, 12.5], [0.0, 3.2, 13.4], [1.51, 0.9, 13.89], [0.0, 0.0, 14.79], [1.51, 3.68, 15.7], [0.0, 1.39, 16.18], [1.51, 2.29, 17.08], [0.0, 3.2, 17.99], [1.51, 0.9, 18.47], [0.0, 0.0, 19.38], [1.52, 3.66, 20.26], [0.0, 1.36, 20.82], [1.52, 2.32, 21.7], [-0.0, 3.29, 22.5], [1.5, 1.05, 23.19], [9.07, 9.12, 23.99], [1.47, 3.77, 24.91], [9.08, 6.22, 6.87], [1.51, 6.82, 7.85], [9.08, 7.89, 8.7], [1.51, 5.54, 9.31], [9.08, 4.59, 10.19], [1.51, 8.25, 11.08], [0.0, 5.96, 11.6], [1.51, 6.88, 12.5], [0.0, 7.78, 13.4], [1.51, 5.49, 13.89], [0.0, 4.59, 14.79], [1.51, 8.27, 15.7], [0.0, 5.97, 16.18], [1.51, 6.88, 17.08], [0.0, 7.78, 17.99], [1.51, 5.49, 18.47], [0.0, 4.59, 19.38], [1.52, 8.24, 20.26], [9.08, 5.94, 20.82], [1.52, 6.88, 21.7], [0.01, 7.86, 22.52], [1.53, 5.63, 23.23], [0.02, 4.54, 23.97], [1.52, 8.45, 24.92], [3.03, 1.64, 6.87], [4.54, 2.24, 7.85], [3.03, 3.31, 8.7], [4.54, 0.95, 9.31], [3.03, 0.0, 10.19], [4.54, 3.66, 11.08], [3.03, 1.37, 11.6], [4.54, 2.29, 12.5], [3.03, 3.2, 13.4], [4.54, 0.9, 13.89], [3.03, 0.0, 14.79], [4.54, 3.68, 15.7], [3.03, 1.39, 16.18], [4.54, 2.29, 17.08], [3.03, 3.2, 17.99], [4.54, 0.9, 18.47], [3.03, 0.0, 19.38], [4.54, 3.66, 20.27], [3.03, 1.36, 20.82], [4.54, 2.31, 21.7], [3.04, 3.27, 22.59], [4.56, 1.04, 23.21], [3.03, 0.0, 23.98], [4.6, 3.91, 25.02], [3.03, 6.22, 6.87], [4.54, 6.82, 7.85], [3.03, 7.89, 8.7], [4.54, 5.54, 9.31], [3.03, 4.59, 10.19], [4.54, 8.25, 11.08], [3.03, 5.96, 11.6], [4.54, 6.88, 12.5], [3.03, 7.78, 13.4], [4.54, 5.49, 13.89], [3.03, 4.59, 14.79], [4.54, 8.27, 15.7], [3.03, 5.97, 16.18], [4.54, 6.88, 17.08], [3.03, 7.78, 17.99], [4.54, 5.49, 18.47], [3.03, 4.59, 19.38], [4.54, 8.24, 20.27], [3.03, 5.95, 20.81], [4.54, 6.89, 21.71], [3.03, 7.87, 22.54], [4.52, 5.62, 23.21], [3.02, 4.52, 24.12], [4.49, 8.48, 24.99], [6.05, 1.64, 6.87], [7.57, 2.24, 7.85], [6.05, 3.31, 8.7], [7.57, 0.95, 9.31], [6.05, 0.0, 10.19], [7.57, 3.66, 11.08], [6.05, 1.37, 11.6], [7.57, 2.29, 12.5], [6.05, 3.2, 13.4], [7.57, 0.9, 13.89], [6.05, 0.0, 14.79], [7.57, 3.68, 15.7], [6.05, 1.39, 16.18], [7.57, 2.29, 17.08], [6.05, 3.2, 17.99], [7.57, 0.9, 18.47], [6.05, 0.0, 19.38], [7.56, 3.65, 20.26], [6.05, 1.36, 20.81], [7.56, 2.3, 21.7], [6.04, 3.29, 22.52], [7.56, 1.04, 23.23], [6.06, 9.11, 24.08], [7.57, 3.75, 24.8], [6.05, 6.22, 6.87], [7.57, 6.82, 7.85], [6.05, 7.89, 8.7], [7.57, 5.54, 9.31], [6.05, 4.59, 10.19], [7.57, 8.25, 11.08], [6.05, 5.96, 11.6], [7.57, 6.88, 12.5], [6.05, 7.78, 13.4], [7.57, 5.49, 13.89], [6.05, 4.59, 14.79], [7.57, 8.27, 15.7], [6.05, 5.97, 16.18], [7.57, 6.88, 17.08], [6.05, 7.78, 17.99], [7.57, 5.49, 18.47], [6.05, 4.59, 19.38], [7.56, 8.25, 20.27], [6.05, 5.95, 20.83], [7.56, 6.91, 21.71], [6.04, 7.86, 22.57], [7.57, 5.64, 23.21], [6.05, 4.56, 23.98], [7.59, 8.34, 24.87], [6.53, 7.43, 49.07], [8.9, 7.41, 48.95], [4.14, 7.68, 48.78], [5.21, 0.66, 48.06], [1.52, 0.61, 47.24], [8.99, 8.35, 47.08], [4.42, 6.62, 47.0], [2.85, 5.17, 46.7], [3.39, 0.57, 45.6], [0.18, 7.24, 45.31], [4.73, 7.69, 45.22], [2.4, 7.37, 44.05], [2.46, 2.83, 44.01], [2.11, 0.48, 42.85], [2.56, 5.09, 42.82], [4.62, 6.42, 42.33], [0.06, 6.97, 41.38], [3.19, 0.76, 41.08], [1.49, 5.38, 41.05], [4.62, 8.34, 40.75], [0.05, 8.91, 39.81], [2.11, 1.05, 39.31], [2.56, 5.66, 39.28], [6.75, 7.9, 38.13], [2.28, 7.94, 38.08], [9.02, 7.61, 36.91], [4.5, 8.06, 36.86], [1.25, 5.56, 36.39], [1.84, 0.96, 35.44], [0.24, 8.7, 35.14], [4.77, 6.96, 35.11], [3.17, 5.53, 34.81], [3.76, 0.93, 33.85], [0.51, 7.6, 33.38], [5.07, 8.05, 33.34], [2.73, 7.71, 32.17], [2.79, 3.17, 32.13], [2.41, 0.83, 30.99], [2.9, 5.42, 30.88], [4.97, 6.75, 30.56], [0.43, 7.32, 29.45], [3.52, 1.14, 29.24], [1.85, 5.71, 29.08], [4.94, 8.67, 29.0], [0.39, 0.27, 28.06], [2.5, 1.51, 27.45], [2.84, 5.84, 27.24], [2.85, 8.24, 27.13], [1.99, 2.85, 49.07], [4.36, 2.82, 48.95], [8.68, 3.09, 48.78], [0.67, 5.25, 48.06], [6.06, 5.2, 47.24], [4.45, 3.76, 47.08], [8.96, 2.03, 47.0], [7.39, 0.59, 46.7], [7.93, 5.16, 45.6], [4.72, 2.66, 45.31], [0.19, 3.11, 45.22], [6.94, 2.78, 44.05], [7.0, 7.42, 44.01], [6.65, 5.07, 42.85], [7.1, 0.51, 42.82], [0.08, 1.83, 42.33], [4.6, 2.39, 41.38], [7.73, 5.35, 41.08], [6.03, 0.79, 41.05], [0.08, 3.76, 40.75], [4.59, 4.32, 39.81], [6.65, 5.64, 39.31], [7.1, 1.07, 39.28], [2.21, 3.31, 38.13], [6.82, 3.36, 38.08], [4.48, 3.02, 36.91], [9.04, 3.47, 36.86], [5.79, 0.97, 36.39], [6.38, 5.54, 35.44], [4.78, 4.11, 35.14], [0.23, 2.37, 35.11], [7.71, 0.94, 34.81], [8.3, 5.51, 33.85], [5.05, 3.01, 33.38], [0.53, 3.46, 33.34], [7.27, 3.12, 32.17], [7.33, 7.76, 32.13], [7.03, 5.42, 30.98], [7.52, 0.83, 30.92], [0.43, 2.27, 30.49], [4.98, 2.71, 29.58], [8.05, 5.74, 29.17], [6.39, 1.09, 29.17], [0.4, 4.11, 28.86], [4.87, 4.76, 28.15], [6.94, 6.06, 27.43], [7.31, 1.21, 27.29], [7.25, 3.61, 27.2]], "largest_force_eV_per_A": 0.049}, "notes_on_the_results": {"warnings": ["Ag₂SiS₃'s bare levels, and so the dipole, are those of its partly filled plane, and may be far from a real surface's. So may the line-up, where the crystals hardly bond."]}, "run_times": ["structure search with the learned potential PET-MAD and D3 (240 atoms): 349 s on 16 vCPUs (AMD EPYC).", "r²SCAN+rVV10 potentials and edges of a bulk crystal in our DFT code, 2 runs (6 to 24 atoms): 3 to 13 s each on 16 vCPUs (AMD EPYC).", "HSE06 band edges of a bulk crystal in our DFT code (6 atoms): 5 s on 16 vCPUs (Intel Xeon).", "HSE06 band edges of a bulk crystal in our DFT code (24 atoms): 30 s on 60 vCPUs (AMD EPYC).", "r²SCAN+rVV10 relaxation of a slab in our DFT code, 5 runs (96 to 240 atoms): 90 to 1,014 s each on 16 vCPUs (Intel Xeon).", "r²SCAN+rVV10 single point of a slab in our DFT code, 5 runs (96 to 240 atoms): 99 to 525 s each on 16 vCPUs (Intel Xeon)."]}